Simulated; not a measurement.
{"formula": "Ca2Ta2O7", "space_group": "Cmc2_1", "property": "lattice thermal conductivity", "of": {"temperature_K": 300}, "method": {"name": "harmonic phonons by finite displacements in r²SCAN", "program": "Our DFT code for the forces and phonopy 4.13 for the interpolation, with our own scripts for the force constants and sums", "known_error": "In our tests of r²SCAN, 11 of 136 crystals with a measured structure had an imaginary mode, and in 7 crystals whose lowest mode was at 20i to 73i cm⁻¹, VASP's lay within 9 cm⁻¹ of it."}, "notes": ["Wavevectors q are in the reciprocal axes of the conventional cell.", "The values leave out spin–orbit coupling.", "The remaining notes are on the crystal's structure and ground state.", "In a wide-gap oxide of Ti, V, Nb, Ta, Mo or W, the gap in r²SCAN is typically 0 to 15% below the measured edge of absorption, by our tests."], "caution": "Some of these results are doubtful; see the notes after them.", "structure": {"cell": {"a": 3.902, "b": 26.639, "c": 5.546}, "sites": [["Ca", "4a", 0, 0.0557, 0], ["Ca", "4a", 0, 0.2164, 0.4353], ["Ta", "4a", 0, 0.34, 0.4627], ["Ta", "4a", 0, 0.4458, 0.9771], ["O", "4a", 0, 0.0443, 0.4724], ["O", "4a", 0, 0.148, 0.9757], ["O", "4a", 0, 0.2864, 0.6836], ["O", "4a", 0, 0.2981, 0.194], ["O", "4a", 0, 0.3906, 0.766], ["O", "4a", 0, 0.4104, 0.2812], ["O", "4a", 0, 0.488, 0.6679]], "relaxed_in": "r²SCAN", "starting_structure": "a guess, made by putting other elements into another crystal's structure, and relaxing or resizing it with learned potentials"}, "values": {"conductivity_W_per_m_K": null}, "ground_state": {"method": "r²SCAN", "program": "our DFT code", "energy_above_hull_meV_per_atom": 20, "magnetic_order": "none"}, "notes_on_the_results": {"notes": ["No conductivity was calculated, since the Boltzmann equation needs every phonon to be real.", "There are imaginary modes at 2 of the 6 wavevectors that were calculated. The lowest calculated mode is 123i cm⁻¹ at q = (1/2, 1/2, 0). It has 93% of its kinetic energy on O. O moves furthest. So the crystal would distort at 0 K, unless zero-point motion prevents it. Heat can make such a structure stable, which harmonic phonons can't show.", "The remaining notes are on the crystal's structure and ground state.", "The crystal lies 20 meV per atom above another structure of this formula, one built by analogy with a form of Ca₂Nb₂O₇, in space group P2_1."]}, "run_times": {"this_property": ["Our DFT code, r²SCAN single point (22 atoms, 48 k-points): 22 s on 4 vCPUs (AMD EPYC).", "Our DFT code, r²SCAN single point, 176 runs: from 7 s (22 atoms, 48 k-points) to 27 s (44 atoms, 24 k-points) on 16 vCPUs (AMD EPYC), summing to 51 min.", "Our DFT code, r²SCAN DFPT permittivity and Born charges with their ground state (22 atoms, 40 k-points, further k-points of its own for the field's response): 34 s on 16 vCPUs (AMD EPYC).", "phonopy, phonon spectrum and thermal properties from given force constants (22 atoms): 7 s on 4 vCPUs (AMD EPYC).", "phonopy, phonon density of states from given force constants (22 atoms): 3 s on 4 vCPUs (AMD EPYC).", "Together these used 14 vCPU-hours."]}}